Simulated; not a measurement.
{"formula": "RaCrN3", "space_group": "P2_1/m", "property": "Bader charges", "method": {"name": "r²SCAN, with Bader's analysis of the density", "program": "our DFT code", "known_error": "In our tests on over 100 crystals, our DFT code's and VASP's mean charges of an element differed by 0.01 e in the median, and by about 0.3 e at most, in perchlorates, where our DFT code's match a calculation with all the electrons."}, "notes": ["Sites are numbered by element in the order of the structure's list, and are given only where an element's atoms differ by 0.05 e or more.", "A Bader charge is not an oxidation state: in a salt it's usually smaller, and in an alloy it also counts how the atoms share the space.", "Our own script averages the atoms' charges, and gives any maximum of the density on a bond between two like atoms of a non-metal or metalloid to those atoms.", "Electrons between the atoms, as in an electride, count as an atom's unless the density has a maximum there.", "The values leave out spin–orbit coupling.", "The remaining notes are on the crystal's structure and ground state.", "Nearly all the compounds of Ra from which the hull is built are copies of like elements' compounds, so a missing competing phase is likelier than usual.", "r²SCAN can give a metal moments that are too large, or that the real one lacks, and can choose the wrong order."], "caution": "The crystal's structure or ground state is in some doubt; see the notes after the results.", "values": {"mean_charges_e": {"Ra": 1.53, "Cr": 1.56, "N": -1.03}, "charges_of_unlike_sites_e": {"N1": -1.43, "N2": -0.86, "N3": -0.8}, "mean_basin_volumes_Å3": {"Ra": 27.5, "Cr": 9.2, "N": 14.1}}, "structure": {"cell": {"a": 4.196, "b": 5.856, "c": 6.597, "beta": 103.24}, "sites": [["Ra", "2e", 0.3882, 0.25, 0.7246], ["Cr", "2e", 0.0797, 0.25, 0.1615], ["N", "2a", 0, 0, 0], ["N", "2e", 0.4902, 0.25, 0.305], ["N", "2e", 0.8056, 0.25, 0.3561]], "relaxed_in": "r²SCAN", "starting_structure": "a guess, made by putting other elements into another crystal's structure, with its cell estimated from like compounds, by learned potentials and a fit to DFT's volumes"}, "ground_state": {"method": "r²SCAN", "program": "our DFT code", "energy_above_hull_meV_per_atom": 26, "magnetic_order": "ferromagnetic"}, "notes_on_the_results": {"notes": ["The remaining notes are on the crystal's structure and ground state.", "The ground state's bands, in r²SCAN, touch or overlap only slightly, and that functional can close a real gap."]}, "run_times": {"this_property": ["Our DFT code, r²SCAN single point with Bader charges (10 atoms, 576 k-points, spin-polarised): 1.9 min on 16 vCPUs (Intel Xeon)."]}}